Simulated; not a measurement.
{"property": "nucleation of a metal on a surface: a small cluster, flat against heaped", "metal": "Nb", "atoms": 6, "substrate": "Si(111), with one CH₃ on each top Si atom", "series": ["Nb clusters on Si(111), with one CH₃ on each top Si atom, by the number of atoms", "Clusters of 6 atoms on Si(111), with one CH₃ on each top Si atom, by the metal", "Clusters of 6 Nb atoms, by the substrate"], "slab": "The slab was cut from the bulk crystal, with 3 bilayers and an H-capped back. The lowest bilayer and its H are held. Its cell has 99 atoms. A cluster on top may be only metastable, and bindings can't be compared between metals here.", "method": "Plane-wave PAW DFT, with a dipole correction, a 2×2 k-mesh and 0.03 eV of Gaussian smearing, from which the energies are extrapolated to none. r²SCAN+rVV10 (cutoff 510 eV) chose the structures. PBEsol (510 eV) and rev-vdW-DF2 (510 eV) relaxed those again wherever they give a value, with no wider search. All are on r²SCAN+rVV10's lattice. HSE06+D3(BJ) (510 eV) gives single points on r²SCAN+rVV10's structures. In the DFT code each final energy had a search for lower electronic states with collinear spins, which doesn't try every magnetic order. There is no spin–orbit, zero-point or thermal term, and no vibrations were calculated. The free atom is in each method's lowest state, which needn't be the real atom's.", "search": "The learned potentials PET-MAD-S v1.6.0 and PET-OMat-S v1.0.0 (with D3) and a third one relaxed 594 random, grown and altered starts, some of them as deep as the lone adatom, and any that split or came within 4.3 Å of its periodic image was dropped. r²SCAN+rVV10 at 450 eV on a 1×1 k-mesh shifted off Γ began to relax 20 of their low structures, and went on with 7, of which 5 had the full settings. A potential also chose some of the relaxations' steps, but every structure here ends on DFT's own forces (at most 0.06 eV/Å, or 0.08 in the other relaxed methods).", "definitions": "A cluster is heaped if an atom sits on top of others, or stands over 1.2 Å above one and clearly further from the slab, so an upright one counts. Any other is called flat, and can be tilted, puckered or even three-dimensional. Either may be a saddle. One under which a bond of the slab has parted counts apart, as reacted. Reactions, alloying and defects weren't searched for. But for their difference, the energies are of the lower of flat and heaped, and a positive binding is a gain.", "known_errors": "This method missed our own marks against measurements. In r²SCAN+rVV10, dimers' binding on metals had a median error of 47% (0.09 eV; always guessing the measured median gives 34%), too strong in 6 of 14, with the right sign in 10 of 11 changes over 0.1 eV. Lone atoms' binding, nearly all on metals, had a median error of 26% (0.53 eV; always guessing the measured median gives 15%), too strong in 21 of 26, with the right sign in 48 of 62 changes over 0.1 eV. Whether the flat cluster of six is the lower gave the observed wetting in 50 of 59 pairs, and wrongly said 'wets' in 9 and 'does not wet' in 0, while guessing that metals alone are wetted gets 50. No nitride, silica or passivated face was among these. A search of twice the effort from another seed, on 25 random pairs of this sort, ended over 0.1 eV lower for 8 of 129 structures and as much higher for 1 (by at most 1.2 eV, or 11% of that one's binding against free atoms). It found 6 forms that the first hadn't, and missed 3. With a denser mesh (and a metal one layer thicker) or a wider sheet, the binding per atom of 12 clusters of four against free atoms moved by at most 0.09 eV (2%). Heaped less flat moved by at most 0.11 eV (10% of its mean size), but for one case whose new search missed the lowest heap, by 2.0 eV.", "doubts": ["Some of these results are doubtful; see the notes after them."], "energies_eV": {"binding per atom, against lone adatoms": {"PBEsol": 0.58, "rev-vdW-DF2": 1.28}, "binding of the last atom, against a lone adatom": {"PBEsol": 1.77, "rev-vdW-DF2": 2.34}, "energy per atom over the bulk metal": {"PBEsol": 2.88, "rev-vdW-DF2": 2.79}, "binding per atom, against free atoms": {"PBEsol": 4.82, "rev-vdW-DF2": 4.55}, "binding against two clusters, of 4 and 2 atoms": {"PBEsol": 6.13, "rev-vdW-DF2": 5.62}, "binding against two clusters, of 3 and 3 atoms": {"PBEsol": 6.42, "rev-vdW-DF2": 6.28}}, "agreement_on_the_sign": {"binding per atom, against lone adatoms": "all 4 methods agree"}, "forms_not_found": {"flat": "Of the flat structures that r²SCAN+rVV10 followed, 5 became heaped."}, "reacted_over_the_lowest_intact_in_r²SCAN+rVV10_eV": -5.98, "structures_in_r²SCAN+rVV10": {"surface_cell_ang": [[11.53, 0.0], [-5.77, 9.99]], "heaped": {"shape": "three-dimensional", "raised_atoms": 3, "distances_between_neighbours_ang": [2.29, 2.43, 2.44, 2.45, 2.46, 2.46, 2.47, 2.72, 2.88, 2.89, 2.92, 2.93], "each_atom's_nearest_in_the_slab_ang": ["H 2.40, H 2.53, C 2.73", "H 4.78", "H 3.59", "H 2.33, H 2.57, C 2.74", "H 2.34, H 2.49, C 2.72", "H 3.59"], "heights_over_the_clean_slab's_highest_atom_but_H_ang": [2.65, 4.93, 3.79, 2.59, 2.57, 3.81], "largest_move_of_a_slab_atom_but_H_ang": 0.08, "bader_charge_e": 0.29, "atoms'_Hirshfeld_moments_muB": [0.1, 0.0, 0.6, 0.3, 0.3, 0.6], "moment_of_the_cell_muB": 2.0, "highest_filled_and_lowest_empty_level_on_the_mesh_from_the_vacuum_eV": [-3.65, -3.56], "binding_within_the_cluster_lifted_off_and_frozen_eV": 21.86, "binding_of_that_frozen_cluster_to_the_slab_eV": 1.27, "distance_to_its_periodic_image_ang": 7.5, "atoms_from_its_middle_ang": ["Nb -1.21 -0.68 -0.74", "Nb 0.07 0.05 1.54", "Nb 0.41 -2.10 0.40", "Nb 1.70 -0.36 -0.80", "Nb 0.58 1.63 -0.82", "Nb -1.55 1.47 0.42"], "nearest_slab_atoms_ang": ["H 1.96 0.04 -3.08", "H -0.27 1.62 -3.00", "H -0.64 -1.17 -3.03", "H 1.39 2.32 -3.07", "H -2.04 -0.03 -3.04", "H 1.66 -1.73 -2.98", "C 0.35 2.45 -3.40", "C -1.66 -0.99 -3.42", "C 2.31 -0.95 -3.40", "H -2.31 -1.80 -3.08", "H 3.33 -1.12 -3.05", "H -0.04 3.40 -3.03"]}, "reacted": {"shape": "planar", "distances_between_neighbours_ang": [2.53, 2.53, 2.62, 2.82, 2.87, 2.91, 3.06, 3.08], "each_atom's_nearest_in_the_slab_ang": ["H 2.18, H 2.32, C 2.41, Si 2.59, Si 2.61, Si 2.67", "C 2.34, H 2.37, C 2.41, Si 2.63, Si 2.65", "C 2.34, H 2.35, Si 2.48, H 2.57", "H 2.14, H 2.20, C 2.47, Si 2.54, Si 2.61, Si 2.61, Si 2.67, Si 2.71", "C 2.29, C 2.40, Si 2.61", "H 2.14, H 2.20, C 2.46, C 2.48, Si 2.63, Si 2.69, Si 2.70"], "heights_over_the_clean_slab's_highest_atom_but_H_ang": [-1.13, -0.07, -1.15, -1.17, -0.15, -0.17], "slab_bonds_parted": {"C–Si": 4, "Si–Si": 3}, "largest_move_of_a_slab_atom_but_H_ang": 2.25, "bader_charge_e": 5.63, "atoms'_Hirshfeld_moments_muB": [0.0, 0.0, 0.0, 0.0, 0.0, 0.0], "moment_of_the_cell_muB": 0.0, "work_function_eV": 3.32, "distance_to_its_periodic_image_ang": 5.1, "atoms_from_its_middle_ang": ["Nb 0.59 -1.93 -0.49", "Nb -0.80 0.40 0.57", "Nb 2.07 0.47 -0.51", "Nb 3.66 -1.92 -0.53", "Nb -2.10 2.57 0.49", "Nb -3.42 0.40 0.47"], "nearest_slab_atoms_ang": ["H 3.00 -1.72 1.49", "H -4.31 1.30 2.20", "H 1.21 -1.69 1.58", "H 4.20 -3.35 1.05", "H -3.14 -0.92 2.22", "C -3.62 2.20 2.17", "H 0.34 -3.51 1.19", "C 2.10 -1.11 1.20", "C -2.06 -0.61 2.26", "H 3.23 1.65 1.18", "H 0.42 1.53 2.26", "C -0.53 2.11 2.24", "Si 2.30 -0.94 -2.53", "Si 4.65 -0.05 -1.94", "H 2.14 -0.30 1.94", "Si 2.04 -3.33 -2.12", "Si 0.00 -0.01 -2.16", "Si -3.91 2.23 -1.36", "Si 5.56 -0.63 0.71", "Si -1.98 -1.01 -1.31", "Si 0.04 2.21 -1.18", "H -0.17 3.14 2.20", "Si 0.04 -4.41 -1.29", "Si 3.94 2.24 -1.30", "Si -4.36 -0.01 -2.02", "Si 4.04 -4.48 -1.34", "Si -1.91 3.29 -2.12", "C 4.02 -4.37 0.60", "H -2.65 5.22 1.07", "H -1.57 -1.58 2.37", "C 0.13 -4.45 0.63", "Si 5.81 -3.09 -1.97", "C 3.85 2.38 0.62", "H -4.35 3.02 2.19", "H -0.86 5.10 0.97", "H -3.12 2.16 3.14", "H -1.97 -0.06 3.20", "H -1.01 1.94 3.21", "Si -1.89 -3.24 -2.02", "Si 1.96 3.36 -2.02"]}}, "states_in_HSE06+D3(BJ)": {"heaped": {"moment_of_the_cell_muB": 2.0, "highest_filled_and_lowest_empty_level_on_the_mesh_from_the_vacuum_eV": [-3.66, -3.49]}, "clean slab": {"band_edges_from_the_vacuum_on_a_3x3_mesh_through_Gamma_eV": [-4.23, -2.56]}}, "lone_adatom": {"binding_against_the_free_atom_eV": {"PBEsol": 4.24, "rev-vdW-DF2": 3.27}, "in_r²SCAN+rVV10": {"each_atom's_nearest_in_the_slab_ang": ["H 2.11, H 2.12, H 2.14, Si 2.43, Si 2.47, Si 2.47, C 2.61, C 2.61"], "heights_over_the_clean_slab's_highest_atom_but_H_ang": [-1.15], "largest_move_of_a_slab_atom_but_H_ang": 0.17, "atoms'_Hirshfeld_moments_muB": [0.5], "moment_of_the_cell_muB": 1.0, "highest_filled_and_lowest_empty_level_on_the_mesh_from_the_vacuum_eV": [-3.04, -2.74]}}, "free_atom's_unpaired_electrons": {"r²SCAN+rVV10": 5.0, "PBEsol": 5.0, "rev-vdW-DF2": 5.0, "HSE06+D3(BJ)": 5.0}, "bulk_metal_cohesive_energy_eV": {"r²SCAN+rVV10": 6.76, "PBEsol": 7.7, "rev-vdW-DF2": 7.34}, "clean_slab_in_r²SCAN+rVV10": {"band_edges_from_the_vacuum_on_a_3x3_mesh_through_Gamma_eV": [-3.96, -2.72]}, "other_runs": "Those of the lone adatom, the clean slab and the other references are in this pair's record of two atoms, and each smaller cluster's in its own.", "notes_on_the_results": {"doubts": ["The lone adatom lies 1.1 Å below the slab's highest atom but H, and so in the surface or a hollow of it.", "In r²SCAN+rVV10 the lone adatom has sunk into the surface, while 6 of the 6 atoms of the cluster that the energies use lie over 1.5 Å higher. So its bindings against lone adatoms include the cost of bringing those up, and don't say how atoms bind when they meet on top of the surface.", "With 2, 3, 4, 5 and 6 Nb a reacted structure lies lower in r²SCAN+rVV10, so the intact ones that the energies use are only metastable.", "The program questioned the state or energy of the free atom in PBEsol (fractionally_occupied_shell) and the free atom in rev-vdW-DF2 (fractionally_occupied_shell)."]}, "run_times": ["relaxations with a learned potential, and not DFT, 4 runs (105 atoms): 1 to 41 s each on one shared H100.", "search for a cluster's structures on the learned potential PET-MAD-S v1.6.0 (105 atoms): 785 s on 8 vCPUs (Intel Xeon).", "search for a cluster's structures on the learned potential PET-OMat-S v1.0.0 (105 atoms): 843 s on 8 vCPUs (Intel Xeon).", "r²SCAN+rVV10 points of a first look at a cluster (first steps chosen on PET-MAD-S v1.6.0, corrected to them), in the DFT code, 10 runs (105 atoms): 22 to 39 s each on one H100.", "r²SCAN+rVV10 points of a first look at a cluster (first steps chosen on PET-OMat-S v1.0.0, corrected to them), in the DFT code, 6 runs (105 atoms): 21 to 38 s each on one H100.", "r²SCAN+rVV10 points of a first look at a cluster, in the DFT code, 4 runs (105 atoms): 14 to 42 s each on one H100.", "r²SCAN+rVV10 points that relax a cluster (first steps chosen on PET-OMat-S v1.0.0, corrected to them), in the DFT code, 5 runs (105 atoms): 15 to 57 s each on one H100.", "r²SCAN+rVV10 points that relax a cluster, in the DFT code (105 atoms): 16 s on one H100.", "r²SCAN+rVV10 points that relax a cluster, with the search for lower states (first steps chosen on PET-OMat-S v1.0.0, corrected to them), in the DFT code, 4 runs (105 atoms): 40 to 160 s each on one H100.", "r²SCAN+rVV10 points that relax a cluster, with the search for lower states, in the DFT code, 2 runs (105 atoms): 31 to 33 s each on one H100.", "search for a cluster's structures at the lone adatom's depth, on the learned potential PET-MAD-S v1.6.0, 2 runs (105 atoms): 486 to 516 s each on 16 vCPUs (AMD EPYC, Intel Xeon).", "search for a cluster's structures at the lone adatom's depth, on the learned potential PET-OMat-S v1.0.0, 2 runs (105 atoms): 273 to 324 s each on 16 vCPUs (Intel Xeon).", "r²SCAN+rVV10 points that relax a cluster (first steps chosen on PET-MAD-S v1.6.0, corrected to them), in the DFT code (105 atoms): 32 s on one H100.", "PBEsol points that relax a cluster, with the search for lower states (first steps chosen on PET-OMat-S v1.0.0, corrected to them), in the DFT code (105 atoms): 52 s on one H100.", "rev-vdW-DF2 points that relax a cluster, with the search for lower states (first steps chosen on PET-OMat-S v1.0.0, corrected to them), in the DFT code (105 atoms): 38 s on one H100.", "HSE06+D3(BJ) single point of a cluster on its slab, with the search for lower states, in the DFT code (105 atoms): 90 s on one H100.", "r²SCAN+rVV10 single points of a cluster lifted off its slab, with the search for lower states, in the DFT code (6 atoms): 11 s on one H100."]}